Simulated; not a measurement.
{"material": "Pnma CaSnO₃(100) on Fm-3m Na₂O(110)", "family": "junctions of semiconductors and insulators", "design": {"substrate": "Na2O", "film": "CaSnO3", "fit": 1}, "method": "One abrupt interface between two stoichiometric slabs in vacuum, at 0 K, with the film strained to the substrate. Indices are on the axes of each space group's standard setting. Each crystal was relaxed beforehand in r²SCAN+rVV10 in VASP. The learned potential PET-MAD ranked its faces and endings, and with D3 chose the arrangement, and but for magnetic metals and some other magnets set the film's thinning and inner displacements and each slab's far face, which DFT holds as they are. r²SCAN+rVV10 in our DFT code (PAW, 480 eV, dipole correction) relaxed up to 6 Å on each side of the interface, and the same atoms of each slab alone, for up to three pairs of endings. The values are those of the pair with the highest work of separation less the cost of its two cuts, which is the potential's less what the bare slabs gain in DFT. Band edges are those of the unstrained bulk crystals in HSE06, plus any spin–orbit shift from r²SCAN in VASP, lined up by the atoms' potentials in each slab's middle, and followed to the interface along any field there.", "check_against_measurements": {"summary": "The valence offsets were compared with published measurements on 103 pairs, whatever face was measured, and the conduction offsets on 40, many of them derived from measured gaps. They were 0.91 and 0.93 eV off (root mean square). Half of the valence offsets were within 0.38 eV, but 19 missed by over 1 eV, and the worst by 3.9 eV. Sorted afterwards, those with a face that is said to be made neutral by a partly filled plane, or with a warning of a field, did no better than predicting no change, and those with a gap of over 6 eV were about 1.2 eV off. The work and the dipole are unchecked. About a fifth of the library was added after this comparison: most of its magnets, ordered alloys and semimetals, every crystal of over 24 atoms, and those with Pr, Nd or a noble gas.", "properties": {"valence offset": {"bar": "missed, with a mean error in a change of 0.92 eV, against a bar of 0.35 and 1.76 for predicting no change", "least_change_taken_as_resolved": "0.95 eV"}, "conduction offset": {"bar": "missed, with a mean error in a change of 0.70 eV, against a bar of 0.35 and 1.42 for predicting no change", "least_change_taken_as_resolved": "0.95 eV"}}}, "known_limit": "Our DFT code often warns that a k-mesh, which is shifted off Γ, lacks the crystal's symmetry. For 107 bulk crystals with that warning, the HSE06 gaps were within 0.1 eV of VASP's. Its effect on the slabs is untested.", "warnings": ["Nothing tests how far the two crystals would react in time, or whether this interface could be grown. Other faces, endings or oxygen contents can give very different values."], "substrate": {"formula": "Na2O", "space_group": "Fm-3m", "lattice_lengths_A": [5.461, 5.461, 5.461], "face": "(110)", "cells_in_the_ending": 1, "outer_planes_before_relaxing": "Na₂O, Na₂O at 1.9 Å", "on_the_relaxed_bare_face": "each element's outermost atom lies at a depth of 0.0 Å for Na and 0.2 Å for O", "hse06_gap_eV": 3.59, "r2scan_rvv10_gap_without_spin_orbit_coupling_eV": 2.64, "spin_orbit_coupling_included": false, "bare_ionisation_energy_eV": 4.77, "bare_electron_affinity_eV": 1.18}, "film": {"formula": "CaSnO3", "space_group": "Pnma", "lattice_lengths_A": [5.683, 7.885, 5.51], "face": "(100)", "cells_in_the_ending": 1, "outer_planes_before_relaxing": "O₂, CaO at 0.9 Å, Sn₂O at 1.2 Å, Ca at 1.4 Å", "on_the_relaxed_bare_face": "each element's outermost atom lies at a depth of 0.0 Å for O, 0.6 Å for Ca and 1.0 Å for Sn", "note": "The lattice lengths are the unstrained crystal's, and the bare levels the strained film's.", "hse06_gap_eV": 4.21, "r2scan_rvv10_gap_without_spin_orbit_coupling_eV": 3.25, "spin_orbit_coupling_included": true, "bare_ionisation_energy_eV": 8.19, "bare_electron_affinity_eV": 3.98}, "fit": "1 cell of CaSnO₃(100) on 2 of Na₂O(110), with [001] along [001], in 42.2 Å² and 130 atoms; the film is strained by −0.9% and −2.1% in the plane and +1.1% along its normal", "values": {"valence_offset_eV": -0.93, "conduction_offset_eV": -0.32, "work_of_separation_J_per_m2": 1.88, "shortest_distance_across_A": 2.09, "interface_dipole_eV": 2.49, "alignment": "staggered (type II), with the lower conduction edge in CaSnO₃ and the higher valence edge in Na₂O"}, "standard_errors": {}, "definitions": {"valence_offset_eV": "The film's valence edge less the substrate's.", "conduction_offset_eV": "The film's conduction edge less the substrate's.", "work_of_separation_J_per_m2": "The energy to part the interface into two relaxed slabs, with the film still strained.", "shortest_distance_across_A": "The shortest distance between an atom of the substrate and one of the film.", "interface_dipole_eV": "How far joining raises the film's levels against the substrate's, from where a common vacuum level puts them."}, "search": ["the learned potential PET-MAD, with D3's dispersion, relaxed 32 placings, and has a work of separation of 2.05 J/m² for this one", "Na₂O ends, before relaxing and in one cell of its face, in Na₂O, Na₂O at 1.9 Å", "CaSnO₃ ends, before relaxing and in one cell of its face, in O₂, CaO at 0.9 Å, Sn₂O at 1.2 Å, Ca at 1.4 Å"], "other_endings": [], "bonding": "shortest distance across 2.09 Å (Sn–O, the film's atom first); contacts within 1.17 times their covalent radii and 0.7 Å of both atoms' shortest: Sn–O 4.7 per nm² at 2.09 Å, O–Na 21.3 per nm² at 2.36–2.70 Å, Ca–Na 4.7 per nm² at 2.75–2.84 Å", "structure": {"cell_A": [[0.0, 5.461, 0.0], [-7.723, 0.0, 0.0], [0.0, 0.0, 51.2]], "symbols": "Na Na O Na Na O Na Na O Na Na O Na Na O Na Na O Na Na O Na Na O Na Na O Na Na O Na Na O Na Na O Na Na O Na Na O Na Na O Na Na O Na Na O Na Na O Na Na O Na Na O O O Ca O Sn Sn O Ca O O O O Ca O Sn Sn O Ca O O O O Ca O Sn Sn O Ca O O O O Ca O Sn Sn O Ca O O O O Ca O Sn Sn O Ca O O O O Ca O Sn Sn O Ca O O O O Ca O Sn Sn O Ca O O", "substrate_atoms": 60, "positions_from_the_learned_potential_A": [[-3.86, 3.99, 6.75], [-3.86, 1.46, 6.75], [-1.93, 2.73, 6.9], [-1.93, 1.36, 8.72], [-1.93, 4.1, 8.72], [-3.86, 5.46, 8.64], [-3.86, 4.09, 10.63], [-3.86, 1.37, 10.63], [-1.93, 2.73, 10.65], [-1.93, 1.37, 12.55], [-1.93, 4.1, 12.55], [-3.86, 0.0, 12.55], [-3.86, 4.1, 14.48], [-3.86, 1.37, 14.48], [-1.93, 2.73, 14.48], [-1.93, 1.37, 16.41], [-1.93, 4.1, 16.41], [-3.86, 0.0, 16.41], [-3.86, 4.1, 18.34], [-3.86, 1.37, 18.34], [-1.93, 2.73, 18.34], [-1.93, 1.36, 20.26], [-1.93, 4.1, 20.24], [-3.86, 5.46, 20.29], [-3.83, 4.05, 22.19], [-3.87, 1.39, 22.21], [-1.93, 2.72, 22.12], [-1.93, 1.41, 24.01], [-1.93, 4.04, 24.14], [-3.98, 5.4, 24.1], [-7.72, 3.99, 6.75], [-7.72, 1.46, 6.75], [-5.79, 2.73, 6.9], [-5.79, 1.36, 8.72], [-5.79, 4.1, 8.72], [-7.72, 5.46, 8.64], [-0.0, 4.09, 10.63], [-7.72, 1.37, 10.63], [-5.79, 2.73, 10.65], [-5.79, 1.37, 12.55], [-5.79, 4.1, 12.55], [0.0, 0.0, 12.55], [0.0, 4.1, 14.48], [0.0, 1.37, 14.48], [-5.79, 2.73, 14.48], [-5.79, 1.37, 16.41], [-5.79, 4.1, 16.41], [0.0, 0.0, 16.41], [0.0, 4.1, 18.34], [0.0, 1.37, 18.34], [-5.79, 2.73, 18.34], [-5.79, 1.36, 20.25], [-5.79, 4.1, 20.26], [-0.0, 5.46, 20.29], [-0.03, 4.05, 22.18], [-7.71, 1.39, 22.21], [-5.79, 2.73, 22.13], [-5.8, 1.42, 24.04], [-5.8, 4.1, 23.94], [-7.61, 5.4, 24.1], [-4.01, 4.38, 44.45], [-7.58, 4.37, 44.44], [-1.93, 3.53, 43.84], [-5.79, 1.29, 43.85], [-7.63, 0.56, 43.4], [-3.96, 0.56, 43.4], [-1.93, 0.35, 43.39], [-5.79, 3.45, 43.38], [-3.48, 2.32, 42.42], [-0.39, 2.31, 42.41], [-4.25, 5.09, 41.64], [-7.34, 5.1, 41.63], [-1.93, 0.72, 40.96], [-5.79, 2.75, 40.91], [-7.71, 3.34, 40.65], [-3.88, 3.34, 40.65], [-1.93, 3.92, 40.46], [-5.79, 0.55, 40.23], [-3.44, 1.7, 39.47], [-0.43, 1.7, 39.46], [-4.28, 4.41, 38.91], [-7.31, 4.41, 38.91], [-1.93, 3.26, 38.08], [-5.79, 1.2, 37.99], [-0.0, 0.61, 37.75], [-3.86, 0.61, 37.75], [-1.93, 0.02, 37.52], [-5.79, 3.42, 37.42], [-3.44, 2.27, 36.6], [-0.42, 2.27, 36.6], [-4.28, 5.0, 36.04], [-7.3, 5.0, 36.04], [-1.93, 0.69, 35.21], [-5.79, 2.75, 35.11], [-0.0, 3.34, 34.88], [-3.86, 3.34, 34.88], [-1.93, 3.93, 34.65], [-5.79, 0.53, 34.55], [-3.44, 1.68, 33.73], [-0.42, 1.68, 33.73], [-4.28, 4.41, 33.16], [-7.31, 4.41, 33.16], [-1.93, 3.26, 32.34], [-5.79, 1.2, 32.24], [-0.0, 0.61, 32.01], [-3.86, 0.61, 32.01], [-1.93, 0.02, 31.77], [-5.79, 3.42, 31.68], [-3.44, 2.27, 30.85], [-0.42, 2.27, 30.85], [-4.32, 4.99, 30.32], [-7.26, 4.99, 30.32], [-1.93, 0.73, 29.41], [-5.79, 2.79, 29.18], [-0.02, 3.37, 29.17], [-3.84, 3.36, 29.17], [-1.93, 3.96, 28.99], [-5.79, 0.5, 28.75], [-3.5, 1.71, 27.98], [-0.36, 1.71, 27.98], [-4.22, 4.52, 27.47], [-7.37, 4.52, 27.47], [-1.93, 3.2, 26.76], [-5.79, 0.94, 26.33], [-0.05, 0.61, 26.08], [-3.81, 0.61, 26.08], [-1.93, 5.4, 26.05], [-5.79, 3.15, 26.64], [-3.64, 2.49, 25.27], [-0.21, 2.49, 25.27]], "relaxed_positions_A": [[-3.86, 3.99, 6.75], [-3.86, 1.46, 6.75], [-1.93, 2.73, 6.9], [-1.93, 1.36, 8.72], [-1.93, 4.1, 8.72], [-3.86, 5.46, 8.64], [-3.86, 4.09, 10.63], [-3.86, 1.37, 10.63], [-1.93, 2.73, 10.65], [-1.93, 1.37, 12.55], [-1.93, 4.1, 12.55], [-3.86, 0.0, 12.55], [-3.86, 4.1, 14.48], [-3.86, 1.37, 14.48], [-1.93, 2.73, 14.48], [-1.93, 1.37, 16.41], [-1.93, 4.1, 16.41], [-3.86, 0.0, 16.41], [-3.86, 4.1, 18.34], [-3.86, 1.37, 18.34], [-1.93, 2.73, 18.34], [-1.93, 1.36, 20.26], [-1.93, 4.1, 20.25], [-3.86, 5.46, 20.29], [-3.83, 4.05, 22.2], [-3.87, 1.39, 22.21], [-1.93, 2.73, 22.13], [-1.93, 1.42, 24.03], [-1.93, 4.03, 24.16], [-3.98, 5.4, 24.13], [-7.72, 3.99, 6.75], [-7.72, 1.46, 6.75], [-5.79, 2.73, 6.9], [-5.79, 1.36, 8.72], [-5.79, 4.1, 8.72], [-7.72, 5.46, 8.64], [-0.0, 4.09, 10.63], [-7.72, 1.37, 10.63], [-5.79, 2.73, 10.65], [-5.79, 1.37, 12.55], [-5.79, 4.1, 12.55], [0.0, 0.0, 12.55], [0.0, 4.1, 14.48], [0.0, 1.37, 14.48], [-5.79, 2.73, 14.48], [-5.79, 1.37, 16.41], [-5.79, 4.1, 16.41], [0.0, 0.0, 16.41], [0.0, 4.1, 18.34], [0.0, 1.37, 18.34], [-5.79, 2.73, 18.34], [-5.79, 1.36, 20.26], [-5.79, 4.1, 20.27], [-0.0, 5.46, 20.29], [-0.03, 4.05, 22.2], [-7.71, 1.39, 22.21], [-5.79, 2.73, 22.14], [-5.79, 1.43, 24.06], [-5.79, 4.08, 23.99], [-7.61, 5.4, 24.13], [-4.01, 4.38, 44.48], [-7.58, 4.38, 44.47], [-1.93, 3.54, 43.87], [-5.8, 1.29, 43.88], [-7.63, 0.56, 43.42], [-3.96, 0.57, 43.43], [-1.93, 0.35, 43.41], [-5.79, 3.45, 43.41], [-3.48, 2.32, 42.45], [-0.39, 2.32, 42.44], [-4.25, 5.1, 41.66], [-7.34, 5.1, 41.66], [-1.93, 0.72, 40.99], [-5.79, 2.75, 40.94], [-7.71, 3.35, 40.67], [-3.88, 3.34, 40.67], [-1.93, 3.92, 40.49], [-5.79, 0.56, 40.26], [-3.44, 1.71, 39.49], [-0.43, 1.71, 39.49], [-4.28, 4.41, 38.94], [-7.31, 4.41, 38.93], [-1.93, 3.26, 38.11], [-5.8, 1.2, 38.02], [-0.0, 0.61, 37.78], [-3.86, 0.61, 37.78], [-1.93, 0.02, 37.55], [-5.79, 3.42, 37.45], [-3.44, 2.27, 36.63], [-0.42, 2.27, 36.63], [-4.28, 5.0, 36.06], [-7.3, 5.0, 36.06], [-1.93, 0.69, 35.24], [-5.79, 2.75, 35.14], [-0.0, 3.34, 34.91], [-3.86, 3.34, 34.91], [-1.93, 3.93, 34.68], [-5.79, 0.53, 34.58], [-3.45, 1.68, 33.75], [-0.42, 1.68, 33.75], [-4.28, 4.41, 33.19], [-7.31, 4.41, 33.19], [-1.93, 3.26, 32.37], [-5.8, 1.2, 32.27], [-0.0, 0.61, 32.03], [-3.86, 0.61, 32.04], [-1.93, 0.02, 31.8], [-5.79, 3.42, 31.7], [-3.44, 2.27, 30.88], [-0.42, 2.27, 30.88], [-4.33, 4.99, 30.35], [-7.26, 4.99, 30.35], [-1.93, 0.72, 29.43], [-5.79, 2.79, 29.21], [-0.02, 3.37, 29.2], [-3.84, 3.37, 29.2], [-1.93, 3.95, 29.02], [-5.79, 0.5, 28.76], [-3.5, 1.72, 28.01], [-0.36, 1.72, 28.01], [-4.22, 4.52, 27.5], [-7.37, 4.52, 27.5], [-1.93, 3.2, 26.78], [-5.79, 0.93, 26.36], [-0.05, 0.61, 26.1], [-3.81, 0.61, 26.1], [-1.93, 5.41, 26.08], [-5.79, 3.15, 26.67], [-3.65, 2.49, 25.31], [-0.21, 2.49, 25.31]], "largest_force_eV_per_A": 0.053}, "run_times": ["structure search with the learned potential PET-MAD and D3 (130 atoms): 469 s on 16 vCPUs (AMD EPYC).", "r²SCAN+rVV10 potentials and edges of a bulk crystal in our DFT code, 2 runs (3 to 20 atoms): 6 to 9 s each on 16 vCPUs (AMD EPYC).", "HSE06 band edges of a bulk crystal in our DFT code (3 atoms): 6 s on 16 vCPUs (Intel Xeon).", "HSE06 band edges of a bulk crystal in our DFT code (20 atoms): 8 s on 60 vCPUs (AMD EPYC).", "r²SCAN+rVV10 relaxation of a slab in our DFT code, 3 runs (60 to 130 atoms): 51 to 135 s each on 16 vCPUs (AMD EPYC, Intel Xeon).", "r²SCAN+rVV10 single point of a slab in our DFT code, 3 runs (60 to 130 atoms): 28 to 134 s each on 16 vCPUs (AMD EPYC, Intel Xeon)."]}